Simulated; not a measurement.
{"formula": "SrCmN2", "space_group": "R-3m", "property": "magnetic ground state among collinear orders", "method": {"name": "r²SCAN", "program": "dft", "known_error": "On compounds of Ce, Yb and the actinides in our tests, it told rightly whether a magnet has a net moment or is an antiferromagnet in 29 of 41, and gave moments to 30 of 43 that have no magnetic order."}, "notes": ["The moments are spins alone, and a site's is that within a sphere whose radius is about 0.4 of its atom's shortest bond.", "The values with spin–orbit coupling rest on a further run, with no atom moved and the spins started along c. All the others leave it out.", "The polarisation is averaged over about 0.1 eV.", "Nearly all the compounds of Cm from which the hull is built are copies of like elements' compounds, so a missing competing phase is likelier than usual.", "r²SCAN can give a metal moments that are too large, or that the real one lacks, and can choose the wrong order."], "caution": "Some of these results are doubtful; see the notes after them.", "values": {"magnetic_order": "ferromagnetic", "kind_of_order_is_decided_in_this_method": true, "net_moment_μB_per_formula_unit": 6.0, "magnetisation_T": 1.04, "site_moments_μB": {"Cm": 6.15, "N": -0.36}, "spin_polarisation_at_fermi_level_percent": 100, "whole_band_gap_of_the_insulating_spin_eV": 2.37, "with_spin_orbit": {"sizes_of_spin_moments_μB": {"Cm": 5.92, "N": 0.33}, "net_spin_moment_μB_per_formula_unit": 5.85}, "without_it_on_the_same_k_points": {"sizes_of_spin_moments_μB": {"Cm": 6.15, "N": 0.36}, "net_spin_moment_μB_per_formula_unit": 6.0}, "list_of_orders": [{"order": "parallel spins", "energy_meV_per_magnetic_atom": 0}, {"order": "spins opposed in none of the Cm–Cm pairs at 3.59 Å and half at 6.35 Å", "energy_meV_per_magnetic_atom": 14.9}, {"order": "spins opposed in none of the Cm–Cm pairs at 3.59 Å and all at 6.35 Å", "energy_meV_per_magnetic_atom": 35}, {"order": "spins opposed in 1/3 of the Cm–Cm pairs at 3.59 Å and 1/6 at 6.35 Å", "energy_meV_per_magnetic_atom": 142}]}, "structure": {"cell": {"a": 3.587, "c": 18.021}, "sites": [["Sr", "3a", 0, 0, 0], ["Cm", "3b", 0, 0, 0.5], ["N", "6c", 0, 0, 0.2369]], "relaxed_in": "r²SCAN", "starting_structure": "a guess, made by putting other elements into another crystal's structure, with its cell estimated from like compounds, by learned potentials and a fit to DFT's volumes"}, "ground_state": {"method": "r²SCAN", "program": "dft", "energy_above_hull_meV_per_atom": 25}, "notes_on_the_results": {"notes": ["By their coarse meshes of k-points, the list's energies can be several meV off.", "This is the lowest state found from eight collinear starts. The list's distances and energies, per Cm, are from rougher runs with fewer k-points, on the structure relaxed from parallel spins. With the full k-points, and relaxed only where that promised a gain, the best other state lies 12.5 meV per Cm higher. The best other state turns over less often than the simplest orders do, as with two layers up and two down, or unevenly, as with one spin in four. Against parallel spins, the lowest of the simplest lies at +37 meV per Cm with the full k-points. The list leaves out further states, from +226 up.", "It is a half-metal, with its gap in the minority spin."]}}